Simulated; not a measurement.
{"formula": "K2GaSbBr6", "space_group": "R3", "property": "effective masses", "method": {"name": "r²SCAN+rVV10 without spin–orbit coupling or phonons, as the bare bands' conductivity masses, averaged over each edge's carriers at 300 K", "program": "The DFT code and BoltzTraP2 26.3.1", "known_error": "In our tests against HSE06 with spin–orbit coupling, r²SCAN's mean masses were 8% off for the electrons of 12 semiconductors and 13% off for the holes of nine, which were mostly too light."}, "notes": ["A carrier's mass is the harmonic mean over directions.", "The distance to the next band is the least at one k-point, among the states within 0.1 eV of the edge.", "Spin–orbit coupling on its heavy atoms can change the masses markedly.", "The remaining notes are on the crystal's structure and ground state.", "With spin–orbit coupling a gap in r²SCAN+rVV10 is usually too narrow, so it needn't be nearer the real one than the gap without."], "caution": "The crystal's structure or ground state is in some doubt; see the notes after the results.", "structure": {"cell": {"a": 7.862, "c": 19.407}, "sites": [["K", "3a", 0, 0, 0], ["K", "3a", 0, 0, 0.493], ["Ga", "3a", 0, 0, 0.2165], ["Sb", "3a", 0, 0, 0.7132], ["Br", "9b", 0.0044, 0.4127, 0.4594], ["Br", "9b", 0.0828, 0.7304, 0.2939]], "relaxed_in": "r²SCAN+rVV10", "starting_structure": "a guess, made by putting other elements into a known structure and scaling its cell"}, "values": {"electron_mass_mₑ": 0.54, "electron_masses_by_direction_mₑ": {"in the ab plane": 0.54, "along c": 0.53}, "electron_density_of_states_mass_mₑ": 1.1, "effective_density_of_conduction_states_at_300_K_per_cm3": 2.9e+19, "conduction_bottom_at": "Γ", "distance_to_the_next_conduction_band_eV": 0.0, "hole_mass_mₑ": 0.17, "hole_masses_by_direction_mₑ": {"in the ab plane": 0.16, "along c": 0.19}, "hole_density_of_states_mass_mₑ": 0.16, "effective_density_of_valence_states_at_300_K_per_cm3": 1.6e+18, "valence_top_at": "Γ", "distance_to_the_next_valence_band_eV": 2.26}, "ground_state": {"method": "r²SCAN+rVV10", "program": "dft", "energy_above_hull_meV_per_atom": 146, "magnetic_order": "none"}, "notes_on_the_results": {"notes": ["Two bands meet at the conduction bottom, to within 5 meV.", "The remaining notes are on the crystal's structure and ground state.", "The crystal's relaxation moved far from the starting structure.", "At its size, the gap in r²SCAN+rVV10 is typically 20 to 40% too narrow, by our tests, and can be under half the real one."]}, "run_times": {"this_property": ["r²SCAN+rVV10 single point with band energies (10 atoms, 3×3×3 k-mesh, bands at 30 k-points): 17 s on 4 vCPUs (Intel Xeon).", "r²SCAN+rVV10 single point with band energies, 5 runs (10 atoms, 3×3×3 k-mesh): from 18 s (bands at 198 k-points) to 35 s (bands at 320 k-points) on 16 vCPUs (Intel Xeon), summing to 2.2 min.", "BoltzTraP2, band interpolation and Boltzmann transport (10 atoms, 4 bands, 727 irreducible k-points): 19 s on 4 vCPUs (AMD EPYC).", "Together these used 38 vCPU-minutes."]}}